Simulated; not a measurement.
{"formula": "V6InAl", "space_group": "Pm-3", "property": "magnetic ground state among collinear orders", "method": {"name": "r²SCAN", "program": "dft", "known_error": "On metals of V to Ni other than oxides and halides in our tests, it told rightly whether a magnet has a net moment or is an antiferromagnet in 82 of 96, made strong magnets' net moments 14% too large on average, and gave moments to 13 of 22 that have no magnetic order. Its competing phases and elements may have used any of our builds. Put on one zero, their energies agreed within 0.13 meV per atom in nine of ten, but about one magnetic run in fifty ended in another state."}, "notes": ["The moments are spins alone, and a site's is that within a sphere whose radius is about 0.4 of its atom's shortest bond.", "Plain r²SCAN's moments in the antiferromagnetic metals that we tested were about right where the measured ones are large, but 1 to 2 μB too high where those are about 2 μB or less. Plain r²SCAN also gives moments, small or large, to many metals that have no magnetic order."], "caution": "Some of these results are doubtful; see the notes after them.", "structure": {"cell": {"a": 4.943}, "sites": [["V", "6f", 0.2577, 0, 0.5], ["In", "1a", 0, 0, 0], ["Al", "1b", 0.5, 0.5, 0.5]], "relaxed_in": "r²SCAN", "starting_structure": "a guess, made by putting other elements into another crystal's structure, and relaxing or resizing it with learned potentials"}, "values": {"magnetic_order": "antiferromagnetic", "kind_of_order_is_decided_in_this_method": true, "net_moment_μB_per_formula_unit": 0.0, "site_moments_μB": {"V": [1.36, -1.36]}, "list_of_orders": [{"order": "the ground state's order (spins opposed in all of the V–V pairs at 2.40 Å and all at 2.55 Å)", "energy_meV_per_magnetic_atom": -58}, {"order": "spins opposed in 2/3 of the V–V pairs at 2.40 Å and 2/3 at 2.55 Å", "energy_meV_per_magnetic_atom": -38}, {"order": "spins opposed in all of the V–V pairs at 2.40 Å and none at 2.55 Å (0.9 μB on V)", "energy_meV_per_magnetic_atom": -4.6}, {"order": "parallel spins (0.3 to 0.6 μB on V)", "energy_meV_per_magnetic_atom": -0.4}, {"order": "parallel spins (0.5 μB on V)", "energy_meV_per_magnetic_atom": 0}]}, "ground_state": {"method": "r²SCAN", "program": "dft", "energy_above_hull_meV_per_atom": 86}, "notes_on_the_results": {"notes": ["By their coarse meshes of k-points, the list's energies can be several meV off.", "Spins are opposed in all of the V–V pairs at 2.40 Å and in all at 2.55 Å. The spins form alternating (111) layers, 1.5 Å apart.", "This is the lowest state found from 20 collinear starts. The list's distances and energies, per V, are from rougher runs with fewer k-points, on one structure close to the final one. With the two compared states relaxed and with the full k-points, this state lies 48 meV per V below parallel spins. The list leaves out further states, from +4.4 up.", "In its magnetic order, a distortion strains the crystal by up to 1.0% and shifts atoms by up to 0.05 Å, which is averaged out in the structure that is given."]}}